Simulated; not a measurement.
{"formula": "Na2Ra4W2O11", "space_group": "Amm2", "property": "orbital make-up of the electronic states", "method": {"name": "r²SCAN, with Löwdin's projections of the states", "program": "our DFT code", "known_error": "In our tests on 61 crystals, our DFT code and VASP agreed within 0.05 eV on a centre and 1 point on a share nine times in ten, but another choice of orbitals often changes a share by 10 to 60% of itself, and typically moves a centre by 0.1 eV, or by 0.3 for an early metal's d and 0.7 for a metal's p."}, "notes": ["Our DFT code projects the states on free atoms' orbitals, made orthogonal by Löwdin's method, and our own script averages over energy, so counts and shares are approximate.", "A shell's centre is the mean energy of the middle 80% of its filled states, over all its element's atoms, and its marks are the means around their 10% and 90% points. Its count includes its share of the bonds, so a formally empty shell has one too.", "What a shell has below the lowest energy that is counted, as in the 2s bands of N, O and F, is left out, so its count can be short.", "Energies are from the valence-band top, and states are counted down to −12 eV. A shell may have gaps between its marks, so its centre is a mean and needn't be a level. Weight in a distant band can pull a mark far out, and the centre too.", "The shares of the highest filled and the lowest empty state are means over any states that are degenerate with them. Those within 0.3 eV can differ, since a flatter band nearby can outweigh that state.", "The rest of the states lies in shells that aren't named, such as most elements' outer s, or in no orbital, as between the atoms. Most metals' empty p shells aren't projected on, so their neighbours' counts and shares take in part of that weight.", "The empty d shell of Ra is projected on for the shares, and not for the counts.", "The d shell of Ra is wide enough to take in part of the neighbours' states, so its weight in the filled states can be too high.", "These states are calculated without spin–orbit coupling, which would split W 5d.", "The remaining notes are on the crystal's structure and ground state.", "Nearly all the compounds of Ra from which the hull is built are copies of like elements' compounds, so a missing competing phase is likelier than usual.", "In a wide-gap oxide of Ti, V, Nb, Ta, Mo or W, the gap in r²SCAN is typically 0 to 15% below the measured edge of absorption, by our tests."], "structure": {"cell": {"a": 8.657, "b": 8.443, "c": 8.541}, "sites": [["Na", "2a", 0, 0, 0], ["Na", "2b", 0.5, 0, 0.4715], ["Ra", "8f", 0.2257, 0.2463, 0.2553], ["W", "2a", 0, 0, 0.506], ["W", "2b", 0.5, 0, 0.0018], ["O", "2a", 0, 0, 0.2769], ["O", "2a", 0, 0, 0.7286], ["O", "2b", 0.5, 0, 0.2124], ["O", "4c", 0.2258, 0, 0.5073], ["O", "4c", 0.2809, 0, 0.9809], ["O", "4d", 0, 0.2273, 0.499], ["O", "4e", 0.5, 0.2018, 0.9145]], "relaxed_in": "r²SCAN", "starting_structure": "a guess, made by putting other elements into another crystal's structure, with its cell estimated from like compounds, by learned potentials and a fit to DFT's volumes"}, "values": {"filled_shells": {"W 5d": {"electrons_per_atom": 3.1, "centre_eV": -3.77, "lower_mark_eV": -4.8, "upper_mark_eV": -3.0}, "O 2p": {"electrons_per_atom": 5.1, "centre_eV": -1.79, "lower_mark_eV": -4.0, "upper_mark_eV": -0.2}}, "shares_within_0.3_eV_of_the_valence_band_top_percent": {"O 2p": 94, "Ra 6d": 3, "the rest": 3}, "shares_within_0.3_eV_of_the_conduction_band_bottom_percent": {"W 5d": 54, "O 2p": 21, "Ra 6d": 13, "the rest": 12}, "shares_of_the_highest_filled_state_percent": {"O 2p": 97, "Ra 6d": 2, "the rest": 2}, "shares_of_the_lowest_empty_state_percent": {"W 5d": 63, "O 2p": 16, "Ra 6d": 16, "the rest": 5}}, "ground_state": {"method": "r²SCAN", "program": "our DFT code", "energy_above_hull_meV_per_atom": 0, "magnetic_order": "none"}, "run_times": {"this_property": ["Our DFT code, r²SCAN single point with density of states, 2 runs (19 atoms, 48 k-points, 567-point k-mesh for the density of states): 33 s to 1.7 min each on 16 vCPUs.", "Of these, the runs added for the analysis of the shells (methods run: r²SCAN) used 27 vCPU-minutes.", "Of these, the runs added for the analysis of the band edges (methods run: r²SCAN) used 8.8 vCPU-minutes.", "A calculation may also rest on runs that weren't added for it."]}}